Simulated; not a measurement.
{"property": "local vibrational modes of a defect", "host": "β-Si₃N₄", "formula": "Si3N4", "defect": "C on a site of N paired with an interstitial O", "symbol": "C_N–O_i", "charge": "+1", "space_group_of_the_host": "P6_3/m", "series": ["Local modes of C on a site of N paired with another defect, in β-Si₃N₄", "Local modes of C_N–O_i in β-Si₃N₄, by charge", "Local modes of C_N–O_i(+1) across hosts"], "method": "Every value is calculated by DFT, and not measured, in the plane-wave PAW program VASP 6.6.1, and is in the meta-GGA r²SCAN unless it's under another method's name. The cell has 84 sites, on the lattice of r²SCAN in our DFT code, with one mean-value k-point, a cutoff of 500 eV and the PAW files C_GW_new, N_GW_new, O_GW_new and Si. Its charge has a uniform background, and its forces no correction for that. Each run began with a rough one in PBEsol, from neutral atoms, whose mismatch in charge can set off a BRMIX warning there. The form and spin that it starts from were the lowest at this charge in HSE06, in a search of many sites, shapes and spins in our DFT code, on an earlier build, in which this charge is stable for some Fermi levels. That leaves out states whose carrier spreads into the host's bands. Such a search misses a lower form in about 4% of cases. r²SCAN relaxed that start, and moved each light atom (C#2 and O#1) by ±0.02 Å along three axes. The other force constants began as the perfect supercell's in r²SCAN, with guessed springs for new bonds. Those that a local mode needs were then calculated, by further moves along it, until at least 95% of it lay along calculated moves. That analysis is by our own code. To compare methods, the screened hybrid HSE06 and the GGAs PBEsol and RPBE were each set to relax the defect in that cell, and to move it there along the highest of those modes, up to three (only the highest of a degenerate set), allowing for a small change in their shape. All keep that one lattice. Each method's own would change its values. There is no dispersion term, spin–orbit coupling, temperature or zero-point expansion of the lattice.", "lab_check": "For modes of heavier atoms, r²SCAN passed a check against 45 measured lines in semiconductors, with none in an oxide. It found no mode for one. Its harmonic values of the rest were 2.0% off on average and 9% at worst, and its changes between defects in one host were 8% off, with the right sign in 269 of the 270 that were over 3%. HSE06 was about 2% off, and PBEsol and RPBE 3 to 4% too low. Over both H and heavier atoms, 45 isotope shifts were 4.6% off. Most of the measured lines were read in abstracts, reviews and tables, and no mode in a gap of the host's bands was among them.", "known_error": "In 95 defects in oxides, nitrides and other crystals with wide gaps, a cell of about twice this size changed local modes by 0.5% on average and 2.6% at most, but for one that relaxed otherwise. A 2×2×2 k-mesh changed those of about 120 defects by 0.2% on average and 3% at most. Harder PAW files at 950 eV changed 115 defects' modes by 0.5% on average and 7% at most. Moving every atom changed three defects' by at most 0.2%. A mode near a band's edge can count as local in one cell and not in another, and one can be missed if it's weakly localised, above all in a gap, or if it lies mostly on a displaced neighbour. Under 1,000 cm⁻¹ HSE06's values, which come from its forces, are now and then rough. ", "definitions": "A local mode here lies outside the perfect crystal's phonon bands (over 1% above their top, or in a gap and 2.5% clear of them), and has at least 30% of its kinetic energy on the light atoms and their neighbours. The defect's other atoms may have modes of their own, which are given apart, and only where they were calculated and lie over 2% above the bands. The point group is that of the atoms within about 3 Å of the defect, to 0.05 Å. Modes that it makes degenerate are given as one, at their mean, since the cell's shape and its k-points can split them, and can lower the point group too. Wavenumbers are harmonic unless they're called anharmonic, and are for each element's commonest isotope. Whether a mode shows in infrared absorption or Raman scattering isn't calculated. A light atom's force constants and own wavenumbers are with every other atom held, along its three principal axes, and aren't lines of a spectrum. Its quartiles are those of the wavenumbers among which its kinetic energy along that axis is shared once all atoms move. Inside the host's bands these are rough, since they rest mostly on the perfect crystal's force constants, and are no sharp lines. A small v is a vacancy.", "structure_in_r²SCAN": {"shape": "One O lies 0.92 Å from a 3-fold site of N, with 1 C at 1.24 Å and 1 Si at 1.63 Å. One C lies 0.37 Å from a 3-fold site of N, with 1 O at 1.24 Å and 2 Si at 1.85 to 1.88 Å. Those two atoms are 1.24 Å apart.", "point_group": "Cs", "atoms_Å": {"O#1": "0.000 0.000 0.000", "C#2": "0.803 -0.943 0.038", "Si#3": "-1.521 0.576 0.021", "Si#4": "2.415 -0.026 0.025", "Si#5": "0.285 -2.749 0.030"}, "largest_force_left_eV/Å": 0.006}, "electrons_in_r²SCAN": {"net_spin_μB": 0, "least_gap_within_one_spin_at_the_k_point_eV": 2.23, "energies_of_other_net_spins_above_it_unrelaxed_eV": {"2 μB": 1.72}}, "top_of_the_host's_phonon_bands_in_r²SCAN": "1121 cm⁻¹, from the force constants of a perfect cell of 168 sites. Those lack the long-range field of the longest longitudinal optical waves, which may lie higher, or in a gap. Without that field a gap among the optical bands can also close, and a mode in it then isn't listed.", "local_modes": [{"r²SCAN_wavenumber_cm⁻¹": 1700, "degeneracy": 1, "lies": "52% above the host's phonon bands", "motion": "It mainly stretches O#1–C#2.", "shares_of_its_kinetic_energy": {"C#2": 0.5, "O#1": 0.49}, "moves_for_a_longest_of_1": {"O#1": "-0.62 0.59 -0.02", "C#2": "0.64 -0.77 0.02"}, "changes_of_bonds_with_those_moves": {"O#1–C#2": 1.85, "C#2–Si#4": -0.18, "C#2–Si#5": -0.59, "O#1–Si#3": -0.83}, "direction_of_C#2's_move": "89° from the c axis", "isotopes_in_r²SCAN": [{"change": "¹³C in place of ¹²C at C#2", "wavenumber_cm⁻¹": 1667, "shift_cm⁻¹": -32.9}, {"change": "¹⁸O in place of ¹⁶O at O#1", "wavenumber_cm⁻¹": 1654, "shift_cm⁻¹": -46.5}], "by_method_cm⁻¹": {"r²SCAN": 1700, "HSE06": 1775, "PBEsol": 1662, "RPBE": 1639}, "methods'_range_as_%_of_their_mean": 8.0}, {"r²SCAN_wavenumber_cm⁻¹": 814, "degeneracy": 1, "lies": "in the gap between the host's phonon bands, from 735 to 854 cm⁻¹", "shares_of_its_kinetic_energy": {"O#1": 0.31, "Si#3": 0.3, "C#2": 0.26}, "moves_for_a_longest_of_1": {"O#1": "0.92 -0.21 -0.01", "C#2": "0.81 -0.59 0.02", "Si#3": "-0.64 0.31 0.01", "Si#4": "-0.17 -0.01 0.00", "Si#5": "-0.10 0.13 0.00"}, "changes_of_bonds_with_those_moves": {"O#1–C#2": 0.21, "C#2–Si#4": -0.56, "C#2–Si#5": -0.45, "O#1–Si#3": 1.65}, "direction_of_O#1's_move": "89° from the c axis", "isotopes_in_r²SCAN": [{"change": "¹³C in place of ¹²C at C#2", "wavenumber_cm⁻¹": 805, "shift_cm⁻¹": -8.6}, {"change": "¹⁸O in place of ¹⁶O at O#1", "wavenumber_cm⁻¹": 799, "shift_cm⁻¹": -14.9}, {"change": "³⁰Si in place of ²⁸Si at Si#3", "wavenumber_cm⁻¹": 806, "shift_cm⁻¹": -8.2}], "by_method_cm⁻¹": {"r²SCAN": 814, "HSE06": 811, "PBEsol": 800, "RPBE": 794}, "methods'_range_as_%_of_their_mean": 2.5}], "light_atoms_in_r²SCAN": [{"atom": "C#2", "neighbours_Å": {"O#1": 1.239, "Si#4": 1.855, "Si#5": 1.88}, "principal_axes": [{"axis": "-0.62 0.78 -0.02", "force_constant_eV/Å²": 74.0, "own_wavenumber_cm⁻¹": 1295, "quartiles_cm⁻¹": [810, 1100, 1700]}, {"axis": "0.79 0.62 0.00", "force_constant_eV/Å²": 36.4, "own_wavenumber_cm⁻¹": 909, "quartiles_cm⁻¹": [980, 990, 990]}, {"axis": "-0.02 0.01 1.00", "force_constant_eV/Å²": 7.08, "own_wavenumber_cm⁻¹": 401, "quartiles_cm⁻¹": [250, 400, 460]}]}, {"atom": "O#1", "neighbours_Å": {"C#2": 1.239, "Si#3": 1.627}, "angle_between_them_°": 151, "principal_axes": [{"axis": "-0.76 0.65 -0.02", "force_constant_eV/Å²": 95.7, "own_wavenumber_cm⁻¹": 1276, "quartiles_cm⁻¹": [810, 970, 1700]}, {"axis": "0.64 0.76 -0.07", "force_constant_eV/Å²": 11.3, "own_wavenumber_cm⁻¹": 439, "quartiles_cm⁻¹": [230, 420, 470]}, {"axis": "0.03 0.07 1.00", "force_constant_eV/Å²": 5.6, "own_wavenumber_cm⁻¹": 309, "quartiles_cm⁻¹": [120, 240, 340]}]}], "bonds_by_method_Å": {"O#1–C#2": {"r²SCAN": 1.239, "HSE06": 1.229, "PBEsol": 1.246, "RPBE": 1.251}}, "host_crystal": {"primitive_cell_Å": ["0.0000 0.0000 -2.9061", "3.8027 -6.5865 0.0000", "-7.6055 0.0000 0.0000"], "supercell_matrices": {"84 sites": [[2, 1, 0], [2, -1, -1], [-2, 0, -1]]}}, "run_times": ["r²SCAN relaxation, force constants and local modes, in VASP, in the small cell (85 atoms): 1,313 s on 16 vCPUs (AMD EPYC).", "HSE06 relaxation and displacements, in VASP, in the small cell (85 atoms): 1,094 s on 16 vCPUs (AMD EPYC).", "PBEsol relaxation and displacements, in VASP, in the small cell (85 atoms): 191 s on 16 vCPUs (Intel Xeon).", "RPBE relaxation and displacements, in VASP, in the small cell (85 atoms): 239 s on 16 vCPUs (AMD EPYC).", "r²SCAN single point at another spin, in VASP, in the small cell (85 atoms): 59 s on 16 vCPUs (Intel Xeon)."]}